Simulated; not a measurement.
{"material": "R-3m RbLuO₂(10-11) on I-42d AgAlSe₂(110)", "family": "junctions of semiconductors and insulators", "design": {"substrate": "AgAlSe2", "film": "RbLuO2", "fit": 1}, "method": "One abrupt interface between two stoichiometric slabs in vacuum, at 0 K, with the film strained to the substrate. Indices are on the axes of each space group's standard setting. Each crystal was relaxed beforehand in r²SCAN+rVV10 in VASP. The learned potential PET-MAD ranked its faces and endings, and with D3 chose the arrangement, and but for magnetic metals and some other magnets set the film's thinning and inner displacements and each slab's far face, which DFT holds as they are. r²SCAN+rVV10 in our DFT code (PAW, 480 eV, dipole correction) relaxed up to 6 Å on each side of the interface, and the same atoms of each slab alone, for up to three pairs of endings. The values are those of the pair with the highest work of separation less the cost of its two cuts, which is the potential's less what the bare slabs gain in DFT. Band edges are those of the unstrained bulk crystals in HSE06, plus any spin–orbit shift from r²SCAN in VASP, lined up by the atoms' potentials in each slab's middle, and followed to the interface along any field there.", "check_against_measurements": {"summary": "The valence offsets were compared with published measurements on 103 pairs, whatever face was measured, and the conduction offsets on 40, many of them derived from measured gaps. They were 0.91 and 0.93 eV off (root mean square). Half of the valence offsets were within 0.38 eV, but 19 missed by over 1 eV, and the worst by 3.9 eV. Sorted afterwards, those with a face that is said to be made neutral by a partly filled plane, or with a warning of a field, did no better than predicting no change, and those with a gap of over 6 eV were about 1.2 eV off. The work and the dipole are unchecked. About a fifth of the library was added after this comparison: most of its magnets, ordered alloys and semimetals, every crystal of over 24 atoms, and those with Pr, Nd or a noble gas.", "properties": {"valence offset": {"bar": "missed, with a mean error in a change of 0.92 eV, against a bar of 0.35 and 1.76 for predicting no change", "least_change_taken_as_resolved": "0.95 eV"}, "conduction offset": {"bar": "missed, with a mean error in a change of 0.70 eV, against a bar of 0.35 and 1.42 for predicting no change", "least_change_taken_as_resolved": "0.95 eV"}}}, "known_limit": "Where our DFT code holds a lanthanide's 4f shell in the core, it uses pslibrary's PAW files with an added f projector. That projector was set by agreement with VASP, so a repeat in VASP isn't wholly independent. Our DFT code often warns that a k-mesh, which is shifted off Γ, lacks the crystal's symmetry. For 107 bulk crystals with that warning, the HSE06 gaps were within 0.1 eV of VASP's. Its effect on the slabs is untested.", "warnings": ["The 4f electrons of Lu are held in the core, as for a trivalent atom, by pslibrary's PAW files with an added f projector that was set by agreement with VASP.", "Nothing tests how far the two crystals would react in time, or whether this interface could be grown. Other faces, endings or oxygen contents can give very different values."], "caution": "Some of these results are doubtful; see the notes after them.", "substrate": {"formula": "AgAlSe2", "space_group": "I-42d", "lattice_lengths_A": [5.976, 5.976, 10.875], "face": "(110)", "cells_in_the_ending": 1, "outer_planes_before_relaxing": "AgAlSe, Se at 0.3 Å, AgAlSe at 2.2 Å, Se at 2.4 Å", "on_the_relaxed_bare_face": "each element's outermost atom lies at a depth of 0.0 Å for Se, 1.1 Å for Ag and 1.1 Å for Al", "hse06_gap_eV": 2.31, "r2scan_rvv10_gap_without_spin_orbit_coupling_eV": 1.78, "spin_orbit_coupling_included": true, "bare_ionisation_energy_eV": 6.35, "bare_electron_affinity_eV": 4.04}, "film": {"formula": "RbLuO2", "space_group": "R-3m", "lattice_lengths_A": [3.366, 3.366, 19.334], "face": "(10-11)", "cells_in_the_ending": 2, "outer_planes_before_relaxing": "Rb, O₂ at 0.6 Å, Lu₂ at 1.4 Å, O₂ at 2.2 Å", "on_the_relaxed_bare_face": "each element's outermost atom lies at a depth of 0.0 Å for Rb, 1.5 Å for O and 2.4 Å for Lu", "note": "The lattice lengths are the unstrained crystal's, and the bare levels the strained film's.", "hse06_gap_eV": 5.17, "r2scan_rvv10_gap_without_spin_orbit_coupling_eV": 4.17, "spin_orbit_coupling_included": true, "bare_ionisation_energy_eV": 3.72, "bare_electron_affinity_eV": -1.45}, "fit": "2 cells of RbLuO₂(10-11) on 1 of AgAlSe₂(110), with [1-210] along [1-11], in 46.0 Å² and 92 atoms; the film is strained by +2.5% and +2.2% in the plane and −1.3% along its normal", "values": {"valence_offset_eV": -1.13, "conduction_offset_eV": 1.73, "work_of_separation_J_per_m2": 1.35, "shortest_distance_across_A": 1.73, "interface_dipole_eV": -3.76, "alignment": "straddling (type I), with the lower conduction edge in AgAlSe₂ and the higher valence edge in AgAlSe₂"}, "standard_errors": {}, "definitions": {"valence_offset_eV": "The film's valence edge less the substrate's.", "conduction_offset_eV": "The film's conduction edge less the substrate's.", "work_of_separation_J_per_m2": "The energy to part the interface into two relaxed slabs, with the film still strained.", "shortest_distance_across_A": "The shortest distance between an atom of the substrate and one of the film.", "interface_dipole_eV": "How far joining raises the film's levels against the substrate's, from where a common vacuum level puts them."}, "search": ["the learned potential PET-MAD, with D3's dispersion, relaxed 32 placings, and has a work of separation of 1.32 J/m² for this one", "AgAlSe₂ ends, before relaxing and in one cell of its face, in AgAlSe, Se at 0.3 Å, AgAlSe at 2.2 Å, Se at 2.4 Å", "RbLuO₂(10-11) is made neutral by a partly filled outer plane, and ends, before relaxing and in 2 cells of its face, in Rb, O₂ at 0.6 Å, Lu₂ at 1.4 Å, O₂ at 2.2 Å"], "other_endings": [], "bonding": "shortest distance across 1.73 Å (O–Al, the film's atom first); contacts within 1.17 times their covalent radii and 0.7 Å of both atoms' shortest: O–Al 2.2 per nm² at 1.73 Å, Rb–Ag 2.2 per nm² at 3.24 Å, Rb–Se 10.9 per nm² at 3.39–3.66 Å, Lu–Se 2.2 per nm² at 3.46 Å, Rb–Al 2.2 per nm² at 3.87 Å", "structure": {"cell_A": [[6.887, 0.0, 0.0], [-1.701, 6.673, 0.0], [0.0, 0.0, 53.76]], "symbols": "Se Ag Al Se Se Ag Al Se Se Ag Al Se Se Ag Al Se Se Ag Al Se Se Ag Al Se Se Ag Al Se Se Ag Al Se Se Ag Al Se Rb O O Lu Lu O O Rb Rb O O Lu Lu O O Rb Rb O O Lu Lu O O Rb Rb O O Lu Lu O O Rb Rb O O Lu Lu O O Rb Rb O O Lu Lu O O Rb Rb O O Lu Lu O O Rb", "substrate_atoms": 36, "positions_from_the_learned_potential_A": [[0.32, 2.67, 6.9], [6.6, 0.43, 8.01], [2.09, 3.53, 8.05], [2.6, 5.79, 7.57], [3.68, 2.46, 9.44], [-0.52, 3.2, 9.31], [3.42, 0.07, 9.56], [-0.51, 5.88, 9.78], [2.89, 5.98, 11.53], [2.58, 3.35, 11.69], [5.17, 6.67, 11.69], [0.11, 2.38, 11.8], [-0.72, 5.72, 13.64], [3.44, 0.0, 13.79], [-0.85, 3.34, 13.79], [3.76, 2.62, 13.94], [0.32, 2.62, 15.75], [0.0, 0.0, 15.9], [2.59, 3.34, 15.9], [2.72, 5.72, 16.06], [3.57, 2.38, 17.86], [-0.85, 3.34, 18.01], [3.44, -0.0, 18.01], [-0.53, 5.96, 18.17], [2.89, 5.97, 20.02], [2.72, 3.29, 20.26], [6.87, 0.03, 20.07], [0.2, 2.4, 20.22], [-0.64, 5.73, 21.98], [3.47, 0.06, 22.37], [-0.78, 3.33, 22.18], [3.83, 2.72, 22.63], [0.47, 2.56, 24.04], [6.07, 0.32, 23.3], [2.61, 3.5, 24.64], [2.61, 5.88, 24.84], [-0.78, 3.48, 46.86], [0.88, 4.73, 45.15], [4.44, 4.76, 45.18], [2.66, 5.7, 44.34], [-0.78, 5.79, 44.26], [6.07, 0.44, 43.6], [2.67, 0.42, 43.6], [0.94, 2.65, 43.26], [4.36, 2.64, 43.3], [2.67, 5.02, 42.33], [-0.78, 5.04, 42.29], [4.38, 6.33, 41.53], [0.95, 6.33, 41.53], [0.93, 0.9, 40.76], [4.37, 0.89, 40.76], [2.66, 3.2, 40.11], [-0.79, 3.2, 40.11], [4.39, 5.47, 39.46], [0.94, 5.47, 39.46], [0.92, 0.09, 38.69], [4.37, 0.09, 38.69], [2.65, 1.39, 37.91], [6.09, 1.39, 37.91], [4.38, 3.65, 37.27], [0.94, 3.65, 37.27], [-0.78, 5.91, 36.62], [2.67, 5.91, 36.62], [2.65, 0.54, 35.84], [6.09, 0.54, 35.84], [4.37, 1.83, 35.07], [0.93, 1.83, 35.07], [-0.78, 4.09, 34.42], [2.66, 4.09, 34.42], [0.95, 6.36, 33.78], [4.39, 6.36, 33.78], [4.37, 0.98, 33.0], [0.93, 0.98, 33.0], [6.09, 2.28, 32.22], [2.65, 2.28, 32.22], [0.94, 4.54, 31.58], [4.38, 4.54, 31.58], [4.39, 0.16, 30.92], [0.91, 0.18, 30.94], [6.09, 1.42, 30.16], [2.65, 1.42, 30.13], [0.95, 2.72, 29.37], [4.35, 2.65, 29.35], [2.69, 5.08, 28.17], [-0.78, 5.08, 28.72], [6.16, 0.63, 28.05], [2.59, 0.67, 28.07], [0.86, 2.0, 27.38], [4.44, 1.89, 27.35], [2.75, 2.84, 26.24], [6.04, 3.17, 26.89], [-0.69, 5.42, 25.4]], "relaxed_positions_A": [[0.32, 2.67, 6.9], [6.6, 0.43, 8.01], [2.09, 3.53, 8.05], [2.6, 5.79, 7.57], [3.68, 2.46, 9.44], [-0.52, 3.2, 9.31], [3.42, 0.07, 9.56], [-0.51, 5.88, 9.78], [2.89, 5.98, 11.53], [2.58, 3.35, 11.69], [5.17, 6.67, 11.69], [0.11, 2.38, 11.8], [-0.72, 5.72, 13.64], [3.44, 0.0, 13.79], [-0.85, 3.34, 13.79], [3.76, 2.62, 13.94], [0.32, 2.62, 15.75], [0.0, 0.0, 15.9], [2.59, 3.34, 15.9], [2.72, 5.72, 16.06], [3.57, 2.38, 17.86], [-0.85, 3.34, 18.01], [3.44, 0.0, 18.01], [-0.53, 5.96, 18.17], [2.9, 5.98, 20.01], [2.74, 3.29, 20.28], [6.88, 0.03, 20.08], [0.2, 2.41, 20.21], [-0.67, 5.73, 22.01], [3.45, 0.0, 22.37], [-0.78, 3.32, 22.19], [3.84, 2.69, 22.63], [0.45, 2.55, 24.04], [6.02, 0.34, 23.33], [2.61, 3.48, 24.66], [2.59, 5.85, 24.85], [-0.76, 3.48, 46.85], [0.9, 4.72, 45.13], [4.46, 4.76, 45.16], [2.68, 5.7, 44.32], [-0.76, 5.79, 44.24], [6.08, 0.44, 43.59], [2.68, 0.42, 43.58], [0.95, 2.65, 43.25], [4.38, 2.63, 43.29], [2.68, 5.01, 42.32], [-0.77, 5.04, 42.28], [4.4, 6.32, 41.52], [0.97, 6.32, 41.52], [0.94, 0.89, 40.75], [4.38, 0.89, 40.74], [2.67, 3.2, 40.1], [-0.77, 3.2, 40.1], [4.4, 5.46, 39.45], [0.96, 5.46, 39.45], [0.94, 0.09, 38.67], [4.38, 0.09, 38.67], [2.66, 1.38, 37.9], [6.11, 1.38, 37.9], [4.39, 3.64, 37.25], [0.95, 3.64, 37.25], [-0.76, 5.91, 36.61], [2.68, 5.91, 36.61], [2.66, 0.53, 35.83], [6.11, 0.53, 35.83], [4.39, 1.83, 35.05], [0.94, 1.83, 35.05], [-0.77, 4.09, 34.41], [2.67, 4.09, 34.41], [0.96, 6.35, 33.76], [4.41, 6.35, 33.76], [4.39, 0.98, 32.98], [0.94, 0.98, 32.98], [6.11, 2.27, 32.21], [2.67, 2.27, 32.21], [0.95, 4.53, 31.56], [4.4, 4.53, 31.56], [4.4, 0.19, 30.91], [0.93, 0.21, 30.93], [6.1, 1.42, 30.19], [2.67, 1.43, 30.15], [0.96, 2.71, 29.38], [4.37, 2.65, 29.36], [2.7, 5.09, 28.21], [-0.77, 5.08, 28.74], [6.17, 0.65, 28.06], [2.62, 0.69, 28.09], [0.88, 1.99, 27.43], [4.46, 1.9, 27.39], [2.76, 2.82, 26.25], [6.07, 3.16, 26.91], [-0.71, 5.41, 25.45]], "largest_force_eV_per_A": 0.079}, "notes_on_the_results": {"warnings": ["In the slab of RbLuO₂, the elements' potentials have shifted from the bulk's by amounts that differ by 0.27 eV, and their mean places its edges.", "Alone, the slab of RbLuO₂ has states deep in its gap, as a face that isn't fully reconstructed does. Its bare levels, the dipole and the work may therefore be far from a real surface's, and so may the line-up where the crystals hardly bond.", "The joined cell has rearranged, moving an atom of Ag in AgAlSe₂ by 1.4 Å and an atom of Rb in RbLuO₂ by 1.7 Å, and another search could end elsewhere.", "Alone, the slab of RbLuO₂ has rearranged, moving an atom of Rb by 1.4 Å. Its bare levels are that slab's, and the work is measured against it."]}, "run_times": ["structure search with the learned potential PET-MAD and D3 (92 atoms): 228 s on 16 vCPUs (AMD EPYC).", "r²SCAN+rVV10 potentials and edges of a bulk crystal in our DFT code (8 atoms): 6 s on 16 vCPUs (AMD EPYC).", "HSE06 band edges of a bulk crystal in our DFT code (8 atoms): 9 s on 16 vCPUs (AMD EPYC).", "r²SCAN+rVV10 potentials and edges of a bulk crystal in our DFT code (4 atoms): 2 s on 16 vCPUs (AMD EPYC).", "HSE06 band edges of a bulk crystal in our DFT code (4 atoms): 14 s on 16 vCPUs (AMD EPYC).", "r²SCAN+rVV10 relaxation of a slab in our DFT code, 2 runs (56 to 92 atoms): 429 to 2,814 s each on 16 vCPUs (AMD EPYC, Intel Xeon).", "r²SCAN+rVV10 single point of a slab in our DFT code, 2 runs (56 to 92 atoms): 60 to 1,055 s each on 16 vCPUs (AMD EPYC, Intel Xeon).", "r²SCAN+rVV10 relaxation of a slab in our DFT code (36 atoms): 49 s on 16 vCPUs (Intel Xeon).", "r²SCAN+rVV10 single point of a slab in our DFT code (36 atoms): 23 s on 16 vCPUs (AMD EPYC)."]}